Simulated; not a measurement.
{"formula": "ZrSnCl6", "space_group": "P-31c", "property": "band gap", "method": {"name": "HSE06, without phonons or spin–orbit coupling, but for the values that name the coupling", "program": "dft", "known_error": "In our tests on 31 oxides and halides of Zn, Cd, Ga, In, Ge, Sn or Sb, HSE06's gap was nearly always narrower than the measured one, by 0.55 eV on average."}, "notes": ["HSE06's band edges were sought on its k-mesh, at points where the ground state's bands lie at or near their edges, and where its own levels pointed to a narrower gap. So a place that symmetry doesn't fix is usually taken from those bands, and is only rough.", "The change that spin–orbit coupling makes to the gap is from HSE06 made self-consistent with it.", "Coordinates of k are in the reciprocal axes of the conventional cell."], "caution": "The crystal's structure or ground state is in some doubt; see the notes after the results.", "values": {"band_gap_eV": 3.57, "gap_type": "indirect", "valence_top_at": "near k = (0.67, −0.33, 0.37)", "conduction_bottom_at": "near k = (0.17, 0.17, 0.33)", "least_direct_gap_eV": 3.6, "least_direct_gap_at": "near k = (0.67, −0.33, 0.37)", "band_gap_with_spin_orbit_eV": 3.54, "least_direct_gap_with_spin_orbit_eV": 3.57}, "structure": {"cell": {"a": 6.874, "c": 11.442}, "sites": [["Zr", "2c", "1/3", "2/3", 0.25], ["Sn", "2a", 0, 0, 0.25], ["Cl", "12i", 0.0396, 0.3695, 0.1256]], "relaxed_in": "r²SCAN+rVV10", "starting_structure": "a guess, made by putting other elements into another crystal's structure, and relaxing or resizing it with learned potentials"}, "ground_state": {"method": "r²SCAN+rVV10", "program": "dft", "energy_above_hull_meV_per_atom": 9, "band_gap_eV": 2.88, "band_gap_with_spin_orbit_eV": 2.85, "magnetic_order": "none"}, "notes_on_the_results": {"notes": ["The remaining notes are on the crystal's structure and ground state.", "Learned potentials relaxed some other structures of this formula and put them higher, and DFT didn't calculate them, so one may still be lower."]}, "run_times": {"this_property": ["HSE06 single point with band energies, 2 runs (16 atoms): 17 s (12 k-points, bands at 1 k-point) and 49 s (32 k-points, bands at 4 k-points) on 16 vCPUs (Intel Xeon).", "HSE06+SOC single point with band energies (16 atoms, 12 k-points, bands at 1 k-point): 62 s on 32 vCPUs (Intel Xeon).", "Together these used 51 vCPU-minutes."]}}